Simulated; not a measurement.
{"property": "nucleation of a metal on a surface: a small cluster, flat against heaped", "metal": "Pd", "atoms": 3, "substrate": "monolayer WSe₂", "series": ["Pd clusters on monolayer WSe₂, by the number of atoms", "Clusters of 3 atoms on monolayer WSe₂, by the metal", "Clusters of 3 Pd atoms, by the substrate"], "slab": "It's one free-standing layer. Its cell has 48 atoms.", "method": "Plane-wave PAW DFT, with a dipole correction, a 2×2 k-mesh and 0.03 eV of Gaussian smearing, from which the energies are extrapolated to none. r²SCAN+rVV10 (cutoff 450 eV) chose the structures. PBEsol (420 eV) and rev-vdW-DF2 (420 eV) relaxed those again wherever they give a value, with no wider search. Each of these has its own lattice constant. In the DFT code each final energy had a search for lower electronic states with collinear spins, which doesn't try every magnetic order. There is no spin–orbit, zero-point or thermal term, and no vibrations were calculated. The free atom is in each method's lowest state, which needn't be the real atom's.", "search": "The learned potentials PET-MAD-S v1.6.0 and PET-OMat-S v1.0.0 (with D3) and a third one relaxed 390 random, grown and altered starts, and any that split or came within 4.3 Å of its periodic image was dropped. r²SCAN+rVV10 at 450 eV on a 1×1 k-mesh shifted off Γ began to relax 16 of their low structures, and went on with 6, of which 4 had the full settings. A potential also chose some of the relaxations' steps, but every structure here ends on DFT's own forces (at most 0.06 eV/Å, or 0.08 in the other relaxed methods).", "definitions": "A cluster is heaped if an atom sits on top of others, or stands over 1.2 Å above one and clearly further from the slab, so an upright one counts. Any other is called flat, and can be tilted, puckered or even three-dimensional. Either may be a saddle. One under which a bond of the slab has parted counts apart, as reacted. Reactions, alloying and defects weren't searched for. But for their difference, the energies are of the lower of flat and heaped, and a positive binding is a gain.", "known_errors": "This method missed our own marks against measurements. In r²SCAN+rVV10, dimers' binding on metals had a median error of 47% (0.09 eV; always guessing the measured median gives 34%), too strong in 6 of 14, with the right sign in 10 of 11 changes over 0.1 eV. Lone atoms' binding, nearly all on metals, had a median error of 26% (0.53 eV; always guessing the measured median gives 15%), too strong in 21 of 26, with the right sign in 48 of 62 changes over 0.1 eV. Whether the flat cluster of six is the lower gave the observed wetting in 50 of 59 pairs, and wrongly said 'wets' in 9 and 'does not wet' in 0, while guessing that metals alone are wetted gets 50. No nitride, silica or passivated face was among these. A search of twice the effort from another seed, on 25 random pairs of this sort, ended over 0.1 eV lower for 8 of 129 structures and as much higher for 1 (by at most 1.2 eV, or 11% of that one's binding against free atoms). It found 6 forms that the first hadn't, and missed 3. With a denser mesh (and a metal one layer thicker) or a wider sheet, the binding per atom of 12 clusters of four against free atoms moved by at most 0.09 eV (2%). Heaped less flat moved by at most 0.11 eV (10% of its mean size), but for one case whose new search missed the lowest heap, by 2.0 eV.", "doubts": ["Bulk Pd is magnetic in r²SCAN+rVV10, which the real metal isn't."], "energies_eV": {"heaped less flat, for the whole cluster (positive if flat is lower)": {"r²SCAN+rVV10": 0.94, "PBEsol": 1.08, "rev-vdW-DF2": 0.82}, "binding per atom, against lone adatoms": {"r²SCAN+rVV10": 0.23, "PBEsol": 0.2, "rev-vdW-DF2": 0.23}, "binding of the last atom, against a lone adatom": {"r²SCAN+rVV10": 0.56, "PBEsol": 0.49, "rev-vdW-DF2": 0.55}, "energy per atom over the bulk metal": {"r²SCAN+rVV10": 1.96, "PBEsol": 1.85, "rev-vdW-DF2": 1.83}, "binding per atom, against free atoms": {"r²SCAN+rVV10": 2.48, "PBEsol": 2.59, "rev-vdW-DF2": 2.19}}, "agreement_on_the_sign": {"heaped less flat, for the whole cluster (positive if flat is lower)": "all 3 methods agree", "binding per atom, against lone adatoms": "all 3 methods agree"}, "structures_in_r²SCAN+rVV10": {"surface_cell_ang": [[13.2, 0.0], [6.6, 11.43]], "flat": {"shape": "planar", "raised_atoms": 0, "distances_between_neighbours_ang": [2.8, 2.82, 2.82], "each_atom's_nearest_in_the_slab_ang": ["Se 2.40, Se 2.64, Se 2.66", "Se 2.40, Se 2.62, Se 2.62", "Se 2.39, Se 2.65, Se 2.66"], "heights_over_the_clean_slab's_highest_atom_but_H_ang": [1.66, 1.62, 1.66], "largest_move_of_a_slab_atom_but_H_ang": 0.12, "bader_charge_e": 0.05, "atoms'_Hirshfeld_moments_muB": [0.0, 0.0, 0.0], "moment_of_the_cell_muB": 0.0, "highest_filled_and_lowest_empty_level_on_the_mesh_from_the_vacuum_eV": [-4.71, -3.55], "binding_within_the_cluster_lifted_off_and_frozen_eV": 3.43, "binding_of_that_frozen_cluster_to_the_slab_eV": 4.02, "distance_to_its_periodic_image_ang": 10.4, "atoms_from_its_middle_ang": ["Pd 1.40 -0.81 0.01", "Pd 0.00 1.63 -0.03", "Pd -1.40 -0.82 0.01"], "nearest_slab_atoms_ang": ["Se 0.00 -0.03 -1.76", "Se 1.67 2.86 -1.62", "Se -1.68 2.86 -1.62", "Se 3.32 -0.01 -1.62", "Se -3.32 -0.01 -1.62", "Se 1.65 -2.90 -1.62", "Se -1.66 -2.90 -1.62", "W 0.00 1.94 -3.33", "W 1.69 -1.00 -3.34", "W -1.70 -1.00 -3.34"]}, "heaped": {"shape": "planar", "raised_atoms": 1, "distances_between_neighbours_ang": [2.5, 2.61, 2.64], "each_atom's_nearest_in_the_slab_ang": ["Se 2.44, Se 2.45, Se 2.48", "Se 4.22", "Se 2.48"], "heights_over_the_clean_slab's_highest_atom_but_H_ang": [1.42, 3.92, 2.16], "largest_move_of_a_slab_atom_but_H_ang": 0.15, "bader_charge_e": 0.0, "atoms'_Hirshfeld_moments_muB": [0.3, 0.8, 0.5], "moment_of_the_cell_muB": 2.0, "highest_filled_and_lowest_empty_level_on_the_mesh_from_the_vacuum_eV": [-4.78, -4.33], "binding_within_the_cluster_lifted_off_and_frozen_eV": 4.12, "binding_of_that_frozen_cluster_to_the_slab_eV": 2.4, "distance_to_its_periodic_image_ang": 11.1, "atoms_from_its_middle_ang": ["Pd -0.98 0.49 -1.08", "Pd -0.26 0.23 1.42", "Pd 1.24 -0.72 -0.34"], "nearest_slab_atoms_ang": ["Se 0.73 1.55 -2.47", "Se -1.05 -1.52 -2.46", "Se -2.77 1.52 -2.44", "Se 2.25 -1.37 -2.51", "W -1.03 0.52 -4.07"]}}, "lone_adatom": {"binding_against_the_free_atom_eV": {"r²SCAN+rVV10": 2.25, "PBEsol": 2.39, "rev-vdW-DF2": 1.97}, "in_r²SCAN+rVV10": {"each_atom's_nearest_in_the_slab_ang": ["Se 2.42, Se 2.42, Se 2.42"], "heights_over_the_clean_slab's_highest_atom_but_H_ang": [1.35], "largest_move_of_a_slab_atom_but_H_ang": 0.15, "bader_charge_e": 0.05, "atoms'_Hirshfeld_moments_muB": [0.0], "moment_of_the_cell_muB": 0.0, "highest_filled_and_lowest_empty_level_on_the_mesh_from_the_vacuum_eV": [-5.24, -3.31]}}, "free_atom's_unpaired_electrons": {"r²SCAN+rVV10": 0.0, "PBEsol": 0.0, "rev-vdW-DF2": 0.0, "HSE06+D3(BJ)": 0.0}, "bulk_metal_cohesive_energy_eV": {"r²SCAN+rVV10": 4.44, "PBEsol": 4.44, "rev-vdW-DF2": 4.02}, "clean_slab_in_r²SCAN+rVV10": {"band_edges_from_the_vacuum_on_a_3x3_mesh_through_Gamma_eV": [-5.35, -3.64]}, "other_runs": "Those of the lone adatom, the clean slab and the other references are in this pair's record of two atoms, and each smaller cluster's in its own.", "run_times": ["relaxations with a learned potential, and not DFT, 4 runs (51 atoms): 1 to 8 s each on one shared H100.", "search for a cluster's structures on the learned potential PET-MAD-S v1.6.0 (51 atoms): 264 s on 8 vCPUs (AMD EPYC).", "search for a cluster's structures on the learned potential PET-OMat-S v1.0.0 (51 atoms): 276 s on 8 vCPUs (AMD EPYC).", "r²SCAN+rVV10 points of a first look at a cluster, in the DFT code, 7 runs (51 atoms): 170 to 405 s each on 8 vCPUs (AMD EPYC 9755).", "r²SCAN+rVV10 points of a first look at a cluster (first steps chosen on PET-MAD-S v1.6.0, corrected to them), in the DFT code, 5 runs (51 atoms): 180 to 410 s each on 8 vCPUs (AMD EPYC 9755).", "r²SCAN+rVV10 points of a first look at a cluster (first steps chosen on PET-OMat-S v1.0.0, corrected to them), in the DFT code, 4 runs (51 atoms): 171 to 245 s each on 8 vCPUs (AMD EPYC 9755).", "r²SCAN+rVV10 points that relax a cluster (first steps chosen on PET-MAD-S v1.6.0, corrected to them), in the DFT code (51 atoms): 245 s on 8 vCPUs (Intel Xeon).", "r²SCAN+rVV10 points that relax a cluster (first steps chosen on PET-OMat-S v1.0.0, corrected to them), in the DFT code, 3 runs (51 atoms): 119 to 413 s each on 8 vCPUs (AMD EPYC 9755, Intel Xeon).", "r²SCAN+rVV10 points that relax a cluster, with the search for lower states, in the DFT code (51 atoms): 453 s on 16 vCPUs (Intel Xeon 6975P-C).", "r²SCAN+rVV10 points that relax a cluster, with the search for lower states (first steps chosen on PET-MAD-S v1.6.0, corrected to them), in the DFT code (51 atoms): 307 s on 16 vCPUs (AMD EPYC).", "r²SCAN+rVV10 points that relax a cluster, with the search for lower states (first steps chosen on PET-OMat-S v1.0.0, corrected to them), in the DFT code, 2 runs (51 atoms): 924 to 1,016 s each on 16 vCPUs (Intel Xeon, Intel Xeon 6975P-C).", "PBEsol points that relax a cluster, with the search for lower states (first steps chosen on PET-MAD-S v1.6.0, corrected to them), in the DFT code (51 atoms): 144 s on 16 vCPUs (Intel Xeon).", "rev-vdW-DF2 points that relax a cluster, with the search for lower states (first steps chosen on PET-MAD-S v1.6.0, corrected to them), in the DFT code (51 atoms): 247 s on 16 vCPUs (Intel Xeon 6975P-C).", "r²SCAN+rVV10 single points of a cluster lifted off its slab, with the search for lower states, in the DFT code, 2 runs (3 atoms): 356 to 367 s each on 8 vCPUs (Intel Xeon).", "PBEsol points that relax a cluster, with the search for lower states (first steps chosen on PET-OMat-S v1.0.0, corrected to them), in the DFT code (51 atoms): 383 s on 16 vCPUs (Intel Xeon).", "rev-vdW-DF2 points that relax a cluster, with the search for lower states (first steps chosen on PET-OMat-S v1.0.0, corrected to them), in the DFT code (51 atoms): 733 s on 16 vCPUs (Intel Xeon)."]}